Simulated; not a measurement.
{"property": "local vibrational modes of a defect", "host": "zinc-blende GaAs", "formula": "GaAs", "defect": "B on a site of Ga paired with a vacancy of Ga", "symbol": "B_Ga–v_Ga", "charge": "-2", "method": "Plane-wave PAW DFT in VASP 6.6.1, in the meta-GGA r²SCAN, was to relax the defect in a supercell, of 64 sites with a 2×2×2 k-mesh, and find its modes by finite displacements. The form and spin that it starts from were the lowest at this charge in HSE06, in a search of many sites, shapes and spins in our DFT code, on an earlier build, in which this charge is stable for some Fermi levels. That leaves out states whose carrier spreads into the host's bands. Such a search misses a lower form in about 4% of cases.", "no_result_in_r²SCAN_in_that_cell": "Its highest filled level and its lowest empty one nearly coincide. So it has no wavenumbers here, which doesn't show that the real defect lacks local modes.", "run_times": ["r²SCAN relaxation, force constants and local modes, in VASP, with no result: 2,432 s on 32 vCPUs (AMD EPYC)."]}